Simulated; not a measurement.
{"reaction": "Co(CO)3 + H2 → CoH2(CO)3", "what": "Oxidative addition in the gas: the metal inserts into the H–H bond of H2.", "about": "One reaction of two uncharged molecules in the gas. The first is a precursor for atomic layer or chemical vapour deposition, a fragment of one or the product of its earlier exchanges, and the other a co-reactant, etchant, by-product or radical that it may meet. Such reactions run where doses overlap, and are only analogues of those on a surface. The reaction was listed by rule, so the same pair may react faster in another way, and its molecules may never have been made. Each is taken as a monomer, though some, such as BH3 and many of Al's, dimerise. Formulas show which atoms are joined, and no multiple bonds.", "method": {"program": "PySCF 2.15.1, in Gaussian basis sets with density fitting. Elements beyond Kr have scalar-relativistic core potentials, and lighter ones no relativity.", "search": "The learned potential OrbMol-v2 searched each molecule's shapes, conformers and spins. It sought the path from random guesses with the bonds half made, and by drawing the free molecules together, and followed each saddle down on both sides. Isomers of one complex are taken to interconvert freely.", "structures": "The lowest few forms of each molecule and the lowest path's saddles were relaxed in ωB97X-D3(BJ), in def2-TZVP with def2-SVP on C and H. So were that path's intermediates, and the reactants' complex and the deepest one where the potential binds them by over 34 kJ/mol, in one whole spin. That functional also gave the harmonic vibrations (by finite differences), the dipoles, the Mayer bond orders and the Hirshfeld charges, whose free atoms are spherical, spin-restricted Hartree–Fock ones.", "energies": "Single points on those structures in def2-TZVPD, with no counterpoise correction. ωB97M-V is the main method, and each molecule has the spin that is lowest in it. Open shells are unrestricted, and so is a singlet saddle, pair's complex or molecule with a partly filled d shell, where ωB97X-D3(BJ) finds that lower. Those states were tested for stability only in that functional, from which the others start. The d⁰ molecules of Cr, Ru and Os were tested too, unless a doubt says otherwise, but are taken as open shells only where all four functionals prefer that by 8 kJ/mol or more, since exact exchange favours it. Other singlet molecules are restricted and untested. r²SCAN has no exact exchange, and usually puts barriers too low. Spin–orbit coupling is left out, but for the levels of free O, OH and halogen atoms, which are from separate first-order PBE0 runs in our DFT code.", "CCSD(T)": "On restricted Hartree–Fock orbitals with a frozen core, in def2-TZVPP, plus MP2's change on going to def2-QZVPP. It isn't extrapolated to a complete basis. Transition metals' outer s and p shells, and the d shells of Ga to Br and In to I, are correlated in these valence bases with no counterpoise correction, which overbinds their saddles and complexes (by up to 26 kJ/mol, or 39%, in a few tests in MP2).", "thermal_terms": "Ideal gases at 1 bar, of rigid rotors with unscaled harmonic vibrations, each in one conformer. The entropy of modes under about 100 cm⁻¹ is damped by Grimme's formula. All the methods share these terms.", "rates": "Transition-state theory from the free reactants over each saddle, with Eckart's tunnelling. That is in series with their meeting, as hard spheres 5 Å across, and with the products' parting, by detailed balance with such a meeting (or for a single product, with its falling apart at kT/h). They're forward rates, in the limit of high pressure, with any complex in a steady state. An error of 10 kJ/mol changes one eightfold at 300 °C. The shared entropies' error can be tenfold too, and isn't in the spread."}, "known_errors": ["Against measurements on small molecules, ωB97M-V missed three of our five marks. Its reaction enthalpies are off by 7 kJ/mol on average (8%) in 27 cases with no transition metal, which passed, and by 20 (24%) in 14 with one, which missed. Its 16 rates of abstraction are off threefold on average, which passed. Its 12 other rates are off twentyfold, and their changes between like cases by 106%, which missed. The worst are its only two of transition metals: Ti(NMe2)4 with NH3 is ten million times too slow, for no known reason, and Fe(CO)4 with H2, which changes spin, 20,000 times too fast. Its 20 activation energies are off by 7 kJ/mol (42%), which missed. In that order CCSD(T), which lacks that Ti case, is off by 6%, 16%, elevenfold, eightfold and 21%. Four more cases have no calculated rate. Nearly all the rates are of silanes and germanes, and none is of Mo, W, Ru, Rh or Ir, nor of an exchange between centres, a silylation, an addition to an oxo or a transfer of O.", "In 47 random cases with a rate, most of them small, a separate search from other random starts gave one over ten times higher in 1 (2%), by 300,000 times, and over ten times lower in 2.", "DFT refines only the potential's lowest saddle for a stage, unless that fails. "], "molecules": {"Co(CO)3": {"spin": "doublet", "charges_e": ["Co +0.06"], "dipole_D": 0.0, "symmetry_number": 6}, "H2": {"spin": "singlet", "reacting_bonds": ["H–H 0.76 Å, order 1.00"], "dipole_D": 0.0, "symmetry_number": 2}, "CoH2(CO)3": {"spin": "doublet", "reacting_bonds": ["Co–H 1.52 Å, order 0.69"], "charges_e": ["Co -0.03"], "dipole_D": 0.01, "symmetry_number": 2}}, "the_parted_bond_in_the_product": "H–H 3.03 Å, order 0.10", "reaction_enthalpy_at_298_K_kJ_mol": {"ωB97M-V": 7.3, "PW6B95-D3(BJ)": 23.0, "PBE0-D3(BJ)": 14.1, "r²SCAN-D4": 4.3, "CCSD(T)": -8.6, "range": "31.6 kJ/mol, 276% of their mean size", "signs": "differ"}, "of_which_zero_point_kJ_mol": 13.1, "reaction_entropy_at_298_K_J_mol_K": -114.5, "ωB97M-V_reaction_free_energy_at_1_bar_kJ_mol": {"100 °C": 50.0, "200 °C": 61.6, "300 °C": 73.3, "400 °C": 84.9}, "paths": [{"whole_spin": "doublet", "tries": 192, "path": "The lowest found. A lower one may exist.", "stages": [{"no_barrier": "On the potential the free reactants can fall together into an intermediate with both the old and the new bonds with no barrier. ωB97X-D3(BJ) single points at 23 places on that approach, from +33 to -39 kJ/mol over those molecules in their lowest spins, show none over 4 kJ/mol, though one between two of them wouldn't show, and that functional and basis tend to bind more than ωB97M-V does."}, {"saddle_between": "an intermediate with both the old and the new bonds and the product, by descents in DFT", "imaginary_mode_cm-1": "464i", "enthalpy_over_the_free_reactants_at_298_K_kJ_mol": {"ωB97M-V": 29.3, "PW6B95-D3(BJ)": 44.0, "PBE0-D3(BJ)": 32.4, "r²SCAN-D4": 14.0, "CCSD(T)": 8.6, "range": "35.4 kJ/mol, 138% of their mean size", "signs": "agree"}, "of_which_zero_point_kJ_mol": 8.7, "entropy_at_298_K_J_mol_K": -113.4, "parting": ["H–H 2.81 Å, order 0.03"], "forming": ["Co–H 1.54 Å, order 0.74", "Co–H 1.51 Å, order 0.73"], "charge_on_the_first_reactants_atoms_e": 0.14, "spin_on_them": 0.98, "structure_Å": "Co 0.00 0.00 0.00; C 0.55 1.50 -1.00; O 0.91 2.35 -1.66; C 1.49 -0.40 0.91; O 2.42 -0.71 1.48; C -1.57 -0.40 -0.77; O -2.54 -0.71 -1.26; H -0.73 -0.25 1.33; H 0.59 -0.89 -1.07"}], "lowest_complexes_found": [{"what": "an intermediate with both the old and the new bonds", "enthalpy_over_the_free_reactants_at_298_K_kJ_mol": {"ωB97M-V": -32.2, "PW6B95-D3(BJ)": -23.3, "PBE0-D3(BJ)": -33.6, "r²SCAN-D4": -46.6, "range": "23.3 kJ/mol, 69% of their mean size", "signs": "agree"}, "entropy_at_298_K_J_mol_K": -106.0, "parting": ["H–H 0.86 Å, order 0.65"], "forming": ["Co–H 1.65 Å, order 0.33", "Co–H 1.65 Å, order 0.33"], "charge_on_the_first_reactants_atoms_e": -0.04, "spin_on_them": 1.0}]}], "rates": {"°C": [100, 200, 300, 400], "log10_rate_constant_cm3_per_molecule_and_s": {"ωB97M-V": [-16.4, -15.3, -14.6, -14.1], "PW6B95-D3(BJ)": [-18.4, -17.0, -16.0, -15.3], "PBE0-D3(BJ)": [-16.8, -15.7, -14.9, -14.4], "r²SCAN-D4": [-14.2, -13.7, -13.3, -13.0], "CCSD(T)": [-13.5, -13.0, -12.8, -12.5], "range": [4.9, 4.0, 3.2, 2.8]}, "ωB97M-V_log10_chance_per_collision": [-7.5, -6.6, -5.9, -5.5], "ωB97M-V_limited_at_300_°C_by": "a saddle", "ωB97M-V_tunnelling_factor_at_the_highest_saddle": [1.2, 1.1, 1.1, 1.0]}, "doubts": ["A single product has to lose its energy in collisions, so at a reactor's low pressure the rate can be far lower, or the product may fall apart in another way.", "Some of these results are doubtful; see the notes after them."], "notes_on_the_results": {"doubts": ["CCSD(T) is unsure for CoH2(CO)3, whose T1 diagnostic is 0.052.", "In ωB97X-D3(BJ) CoH2(CO)3 has a doublet form at least 52 kJ/mol lower, in which a new H–H bond has formed, so it may not last.", "CCSD(T) is unsure for the doublet saddle, whose T1 diagnostic is 0.064.", "DFT didn't confirm the potential's lowest saddle for a stage of the doublet path, so the one given is from its next, which was up to 39 kJ/mol higher."]}, "run_times": ["search over shapes, conformers and spins, with the learned potential OrbMol-v2, 3 runs (2 to 9 atoms): 12 to 42 s each on 4 vCPUs (AMD EPYC, Intel Xeon).", "ωB97X-D3(BJ) relaxations and vibrations, and single points in four functionals, in PySCF (7 atoms): 1,132 s on 16 vCPUs (AMD EPYC).", "ωB97X-D3(BJ) relaxations and vibrations, and single points in four functionals, in PySCF (2 atoms): 8 s on 4 vCPUs (AMD EPYC).", "ωB97X-D3(BJ) relaxations and vibrations, and single points in four functionals, in PySCF (9 atoms): 1,195 s on 8 vCPUs (AMD EPYC).", "search for a reaction's path, with the learned potential OrbMol-v2, 2 runs (9 atoms): 130 to 174 s each on 16 vCPUs (Intel Xeon).", "ωB97X-D3(BJ) single points along a path, in PySCF (9 atoms): 904 s on 8 vCPUs (Intel Xeon).", "ωB97X-D3(BJ) saddle search and vibrations, and single points in four functionals, in PySCF (9 atoms): 3,899 s on 8 vCPUs (AMD EPYC).", "ωB97X-D3(BJ) relaxation of a complex, its vibrations, and single points in four functionals, in PySCF (9 atoms): 829 s on 8 vCPUs (AMD EPYC).", "CCSD(T) in a triple-zeta basis, and MP2 in that and a quadruple-zeta one, in PySCF, 3 runs (7 to 9 atoms): 3,548 to 8,526 s each on 16 vCPUs (AMD EPYC).", "CCSD(T) in a triple-zeta basis, and MP2 in that and a quadruple-zeta one, in PySCF (2 atoms): 4 s on 4 vCPUs (AMD EPYC)."]}